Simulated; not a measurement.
{"property": "nucleation of a metal on a surface: a small cluster, flat against heaped", "metal": "Mg", "atoms": 6, "substrate": "monolayer 1T-HfS₂", "series": ["Mg clusters on monolayer 1T-HfS₂, by the number of atoms", "Clusters of 6 atoms on monolayer 1T-HfS₂, by the metal", "Clusters of 6 Mg atoms, by the substrate"], "slab": "It's one free-standing layer. Its cell has 48 atoms.", "method": "Plane-wave PAW DFT, with a dipole correction, a 2×2 k-mesh and 0.03 eV of Gaussian smearing, from which the energies are extrapolated to none. r²SCAN+rVV10 (cutoff 450 eV) chose the structures. PBEsol (420 eV) and rev-vdW-DF2 (420 eV) relaxed those again wherever they give a value, with no wider search. Each of these has its own lattice constant. HSE06+D3(BJ) (420 eV) gives single points on r²SCAN+rVV10's structures. In the DFT code each final energy had a search for lower electronic states with collinear spins, which doesn't try every magnetic order. There is no spin–orbit, zero-point or thermal term, and no vibrations were calculated. The free atom is in each method's lowest state, which needn't be the real atom's.", "search": "The learned potentials PET-MAD-S v1.6.0 and PET-OMat-S v1.0.0 (with D3) and a third one relaxed 506 random, grown and altered starts, and any that split or came within 4.3 Å of its periodic image was dropped. r²SCAN+rVV10 at 450 eV on a 1×1 k-mesh shifted off Γ began to relax 23 of their low structures, and went on with 9, of which 6 had the full settings. A potential also chose some of the relaxations' steps, but every structure here ends on DFT's own forces (at most 0.06 eV/Å, or 0.08 in the other relaxed methods).", "definitions": "A cluster is heaped if an atom sits on top of others, or stands over 1.2 Å above one and clearly further from the slab, so an upright one counts. Any other is called flat, and can be tilted, puckered or even three-dimensional. Either may be a saddle. One under which a bond of the slab has parted counts apart, as reacted. Reactions, alloying and defects weren't searched for. But for their difference, the energies are of the lower of flat and heaped, and a positive binding is a gain.", "known_errors": "This method missed our own marks against measurements. In r²SCAN+rVV10, dimers' binding on metals had a median error of 47% (0.09 eV; always guessing the measured median gives 34%), too strong in 6 of 14, with the right sign in 10 of 11 changes over 0.1 eV. Lone atoms' binding, nearly all on metals, had a median error of 26% (0.53 eV; always guessing the measured median gives 15%), too strong in 21 of 26, with the right sign in 48 of 62 changes over 0.1 eV. Whether the flat cluster of six is the lower gave the observed wetting in 50 of 59 pairs, and wrongly said 'wets' in 9 and 'does not wet' in 0, while guessing that metals alone are wetted gets 50. No nitride, silica or passivated face was among these. A search of twice the effort from another seed, on 25 random pairs of this sort, ended over 0.1 eV lower for 8 of 129 structures and as much higher for 1 (by at most 1.2 eV, or 11% of that one's binding against free atoms). It found 6 forms that the first hadn't, and missed 3. With a denser mesh (and a metal one layer thicker) or a wider sheet, the binding per atom of 12 clusters of four against free atoms moved by at most 0.09 eV (2%). Heaped less flat moved by at most 0.11 eV (10% of its mean size), but for one case whose new search missed the lowest heap, by 2.0 eV.", "doubts": ["Some of these results are doubtful; see the notes after them."], "note": "Its flat form's atoms differ in height by 1.2 Å, so that form isn't a level layer.", "energies_eV": {"heaped less flat, for the whole cluster (positive if flat is lower)": {"r²SCAN+rVV10": -0.54, "PBEsol": -0.61, "rev-vdW-DF2": -0.56, "HSE06+D3(BJ)": -0.55}, "binding per atom, against lone adatoms": {"r²SCAN+rVV10": -0.1, "PBEsol": -0.26, "rev-vdW-DF2": -0.14, "HSE06+D3(BJ)": 0.12}, "binding of the last atom, against a lone adatom": {"r²SCAN+rVV10": -0.22, "PBEsol": -0.44, "rev-vdW-DF2": -0.21}, "energy per atom over the bulk metal": {"r²SCAN+rVV10": 0.4, "PBEsol": 0.23, "rev-vdW-DF2": 0.17}, "binding per atom, against free atoms": {"r²SCAN+rVV10": 1.42, "PBEsol": 1.49, "rev-vdW-DF2": 1.2, "HSE06+D3(BJ)": 1.4}, "binding against two clusters, of 4 and 2 atoms": {"r²SCAN+rVV10": 0.28, "PBEsol": 0.14, "rev-vdW-DF2": 0.19, "HSE06+D3(BJ)": 0.66}, "binding against two clusters, of 3 and 3 atoms": {"r²SCAN+rVV10": 0.3, "PBEsol": -0.18, "rev-vdW-DF2": -0.01}}, "agreement_on_the_sign": {"heaped less flat, for the whole cluster (positive if flat is lower)": "all 4 methods agree", "binding per atom, against lone adatoms": "the methods disagree"}, "structures_in_r²SCAN+rVV10": {"surface_cell_ang": [[14.53, 0.0], [7.27, 12.59]], "flat": {"shape": "three-dimensional", "raised_atoms": 0, "distances_between_neighbours_ang": [2.89, 2.91, 2.94, 2.97, 2.97, 2.98, 3.16, 3.17, 3.18], "each_atom's_nearest_in_the_slab_ang": ["S 2.74", "S 2.77", "S 2.46", "S 2.53, S 2.54, S 2.81", "S 2.46", "S 2.49, S 2.51, S 2.73"], "heights_over_the_clean_slab's_highest_atom_but_H_ang": [2.61, 2.7, 2.13, 1.64, 2.13, 1.53], "largest_move_of_a_slab_atom_but_H_ang": 0.19, "atoms'_Hirshfeld_moments_muB": [0.0, 0.0, 0.0, 0.0, 0.0, 0.0], "moment_of_the_cell_muB": 0.0, "work_function_eV": 3.68, "binding_within_the_cluster_lifted_off_and_frozen_eV": 1.84, "binding_of_that_frozen_cluster_to_the_slab_eV": 6.14, "distance_to_its_periodic_image_ang": 7.4, "atoms_from_its_middle_ang": ["Mg 0.29 -1.57 0.49", "Mg -0.33 1.53 0.58", "Mg 2.34 0.43 0.00", "Mg 2.89 -2.66 -0.48", "Mg -2.39 -0.40 0.00", "Mg -2.80 2.67 -0.59"], "nearest_slab_atoms_ang": ["S 2.75 1.56 -2.15", "S -2.70 -1.54 -2.15", "S -2.69 4.70 -2.03", "S -4.48 1.56 -2.09", "S 2.75 -4.63 -2.06", "S 4.50 -1.56 -2.10", "S -0.86 1.54 -2.14", "S 0.95 -1.53 -2.17", "Hf 2.76 -2.62 -3.75"]}, "heaped": {"shape": "three-dimensional", "raised_atoms": 1, "distances_between_neighbours_ang": [2.85, 2.86, 2.95, 3.12, 3.13, 3.14, 3.14, 3.75, 3.88], "each_atom's_nearest_in_the_slab_ang": ["S 2.53, S 2.59, S 2.62", "S 2.52, S 2.53", "S 2.55, S 2.61, S 2.72", "S 2.98", "S 3.19", "S 2.53, S 2.55, S 2.87"], "heights_over_the_clean_slab's_highest_atom_but_H_ang": [1.56, 1.64, 1.59, 2.75, 2.81, 1.64], "largest_move_of_a_slab_atom_but_H_ang": 0.26, "atoms'_Hirshfeld_moments_muB": [0.0, 0.0, 0.0, 0.0, 0.0, 0.0], "moment_of_the_cell_muB": 0.0, "work_function_eV": 3.88, "binding_within_the_cluster_lifted_off_and_frozen_eV": 1.6, "binding_of_that_frozen_cluster_to_the_slab_eV": 6.92, "distance_to_its_periodic_image_ang": 7.4, "atoms_from_its_middle_ang": ["Mg 2.47 -0.37 -0.44", "Mg 0.81 -3.87 -0.36", "Mg -2.45 0.42 -0.41", "Mg -0.20 -1.46 0.75", "Mg 0.24 1.46 0.81", "Mg -0.87 3.82 -0.35"], "nearest_slab_atoms_ang": ["S 2.64 -4.66 -1.91", "S -0.95 -4.64 -2.00", "S 0.82 4.70 -2.02", "S 2.60 1.59 -2.04", "S -2.67 4.70 -1.94", "S -2.71 -1.50 -2.07", "S 0.80 -1.50 -2.06", "S -0.92 1.59 -2.16", "S 4.37 -1.49 -1.85", "S -4.43 1.53 -1.91", "Hf -2.78 0.54 -3.70", "Hf -0.95 3.73 -3.68"]}}, "states_in_HSE06+D3(BJ)": {"flat": {"moment_of_the_cell_muB": 0.5, "work_function_eV": 3.54}, "heaped": {"moment_of_the_cell_muB": 0.5, "work_function_eV": 3.78}, "clean slab": {"band_edges_from_the_vacuum_on_a_3x3_mesh_through_Gamma_eV": [-7.02, -4.89]}, "D3's_part_of_heaped_less_flat_which_can_jump_with_coordination_eV": -0.05}, "lone_adatom": {"binding_against_the_free_atom_eV": {"r²SCAN+rVV10": 1.52, "PBEsol": 1.75, "rev-vdW-DF2": 1.34, "HSE06+D3(BJ)": 1.28}, "in_r²SCAN+rVV10": {"each_atom's_nearest_in_the_slab_ang": ["S 2.35, S 2.35, S 2.35"], "heights_over_the_clean_slab's_highest_atom_but_H_ang": [1.08], "largest_move_of_a_slab_atom_but_H_ang": 0.15, "bader_charge_e": 1.68, "atoms'_Hirshfeld_moments_muB": [0.0], "moment_of_the_cell_muB": 0.0, "work_function_eV": 4.32}}, "free_atom's_unpaired_electrons": {"r²SCAN+rVV10": 0.0, "PBEsol": 0.0, "rev-vdW-DF2": 0.0, "HSE06+D3(BJ)": 0.0}, "bulk_metal_cohesive_energy_eV": {"r²SCAN+rVV10": 1.82, "PBEsol": 1.72, "rev-vdW-DF2": 1.37}, "clean_slab_in_r²SCAN+rVV10": {"band_edges_from_the_vacuum_on_a_3x3_mesh_through_Gamma_eV": [-6.71, -5.08]}, "other_runs": "Those of the lone adatom, the clean slab and the other references are in this pair's record of two atoms, and each smaller cluster's in its own.", "notes_on_the_results": {"doubts": ["The program questioned the state or energy of the lone adatom in HSE06+D3(BJ) (excitonic_instability)."]}, "run_times": ["relaxations with a learned potential, and not DFT, 5 runs (54 atoms): 1 to 28 s each on one shared H100.", "search for a cluster's structures on the learned potential PET-MAD-S v1.6.0 (54 atoms): 249 s on 8 vCPUs (AMD EPYC).", "search for a cluster's structures on the learned potential PET-OMat-S v1.0.0 (54 atoms): 219 s on 8 vCPUs (AMD EPYC).", "r²SCAN+rVV10 points of a first look at a cluster, in the DFT code, 10 runs (54 atoms): 11 to 14 s each on one H100.", "r²SCAN+rVV10 points of a first look at a cluster (first steps chosen on PET-OMat-S v1.0.0, corrected to them), in the DFT code, 9 runs (54 atoms): 17 to 33 s each on one H100.", "r²SCAN+rVV10 points of a first look at a cluster (first steps chosen on PET-MAD-S v1.6.0, corrected to them), in the DFT code, 4 runs (54 atoms): 18 to 21 s each on one H100.", "r²SCAN+rVV10 points that relax a cluster (first steps chosen on PET-OMat-S v1.0.0, corrected to them), in the DFT code, 2 runs (54 atoms): 15 to 29 s each on one H100.", "r²SCAN+rVV10 points that relax a cluster (first steps chosen on PET-MAD-S v1.6.0, corrected to them), in the DFT code, 2 runs (54 atoms): 16 to 24 s each on one H100.", "r²SCAN+rVV10 points that relax a cluster, in the DFT code, 4 runs (54 atoms): 10 to 12 s each on one H100.", "r²SCAN+rVV10 points that relax a cluster, with the search for lower states (first steps chosen on PET-OMat-S v1.0.0, corrected to them), in the DFT code, 2 runs (54 atoms): 32 to 76 s each on one H100.", "r²SCAN+rVV10 points that relax a cluster, with the search for lower states (first steps chosen on PET-MAD-S v1.6.0, corrected to them), in the DFT code, 2 runs (54 atoms): 33 to 34 s each on one H100.", "r²SCAN+rVV10 points that relax a cluster, with the search for lower states, in the DFT code, 2 runs (54 atoms): 36 to 48 s each on one H100.", "PBEsol points that relax a cluster, with the search for lower states, in the DFT code (54 atoms): 20 s on one H100.", "rev-vdW-DF2 points that relax a cluster, with the search for lower states, in the DFT code (54 atoms): 19 s on one H100.", "HSE06+D3(BJ) single point of a cluster on its slab, with the search for lower states, in the DFT code, 2 runs (54 atoms): 69 to 111 s each on one H100.", "r²SCAN+rVV10 single points of a cluster lifted off its slab, with the search for lower states, in the DFT code, 2 runs (6 atoms): 12 to 15 s each on one H100.", "PBEsol points that relax a cluster, with the search for lower states (first steps chosen on PET-MAD-S v1.6.0, corrected to them), in the DFT code (54 atoms): 22 s on one H100.", "rev-vdW-DF2 points that relax a cluster, with the search for lower states (first steps chosen on PET-MAD-S v1.6.0, corrected to them), in the DFT code (54 atoms): 28 s on one H100."]}